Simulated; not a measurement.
{"material": "amorphous Si₃₇Al₂₉Sr₂₇Ti₇ oxynitride with 34% N", "family": "silicate, aluminate and oxynitride glasses", "design": {"Al": 29, "Mg": 0, "Sr": 27, "La": 0, "Y": 0, "Sc": 0, "Ta": 0, "Ti": 7, "nitrogen": 34}, "nominal_atomic_percent": {"Si": 15.71, "Al": 12.32, "Sr": 11.47, "Ti": 2.97, "O": 37.97, "N": 19.56}, "method": "One small cell of this glass, which a learned potential quenched from the melt. r²SCAN in the DFT code relaxed the atoms without spin, in a cell whose volume the potential had set, and HSE06 was run on the result. A gap lies between a cell's highest filled and lowest empty levels at Γ, so tail and defect states count. The formation energy is from the elements' crystals and O₂ and N₂ molecules, with no correction. The quench is many orders of magnitude faster than any real melt's, and the glass has no hydrogen or pores, so a deposited film may be denser or lighter. This composition may crystallise, unmix or lose nitrogen when it is really melted.", "check_against_measurements": "None of these values has been checked against measurements.", "atoms_in_the_cell": {"Al": 10, "N": 16, "O": 32, "Si": 13, "Sr": 9, "Ti": 3}, "shows_crystalline_order": false, "formation_energy_ev_per_atom": -2.438, "r2scan_gap_ev": 2.47, "hse06_gap_ev": 3.536, "relaxation": {"converged": true, "steps": 12, "energy_change_ev": -0.178, "largest_force_left_ev_per_angstrom": 0.034}, "structure_from_the_learned_potential": {"cubic_cell_side_angstrom": 10.433, "positions_angstrom": {"Al": [[5.402, 8.926, 8.093], [5.611, 9.767, 2.615], [1.591, 1.279, 9.876], [9.878, 9.289, 9.517], [1.155, 7.514, 4.649], [7.784, 0.607, 8.217], [8.058, 3.117, 10.273], [9.396, 9.042, 6.482], [7.304, 6.491, 6.94], [2.202, 4.01, 8.313]], "N": [[3.485, 5.067, 7.6], [1.689, 4.479, 10.056], [5.606, 1.309, 2.997], [7.698, 1.912, 1.171], [2.454, 2.162, 8.493], [7.325, 3.806, 3.206], [4.189, 9.098, 1.669], [3.677, 0.54, 6.444], [3.873, 2.916, 4.968], [3.485, 6.287, 1.524], [3.903, 3.433, 2.112], [7.91, 2.487, 8.495], [7.245, 6.01, 4.95], [8.406, 10.315, 9.703], [4.174, 10.169, 9.143], [5.081, 2.583, 7.906]], "O": [[0.684, 4.487, 7.201], [6.228, 8.575, 3.868], [1.865, 7.902, 3.055], [9.099, 3.997, 5.42], [0.296, 2.154, 0.24], [10.066, 8.398, 7.973], [0.853, 4.189, 2.026], [0.831, 10.319, 9.217], [2.311, 7.166, 5.921], [2.742, 0.778, 0.671], [6.442, 3.921, 9.977], [7.13, 6.769, 1.259], [8.658, 7.732, 3.259], [3.022, 1.04, 3.645], [9.001, 5.943, 7.165], [1.276, 1.574, 5.456], [9.339, 4.335, 0.193], [9.359, 10.022, 1.692], [6.49, 3.404, 5.713], [6.431, 4.945, 7.636], [4.134, 7.791, 7.482], [9.561, 7.855, 0.209], [8.216, 1.267, 3.834], [8.854, 0.25, 6.816], [7.951, 8.217, 5.886], [2.288, 8.482, 0.306], [0.281, 8.932, 5.284], [6.575, 7.563, 8.188], [0.147, 6.042, 4.886], [4.574, 5.805, 5.474], [6.323, 10.305, 7.611], [6.92, 9.716, 1.395]], "Si": [[3.601, 6.472, 6.628], [10.018, 5.177, 6.151], [7.524, 4.279, 4.826], [4.145, 2.261, 3.332], [3.897, 1.284, 7.965], [6.501, 3.438, 8.332], [7.262, 2.128, 2.849], [2.874, 1.485, 5.289], [8.175, 0.317, 0.852], [0.423, 3.728, 0.492], [2.922, 7.876, 1.776], [7.488, 7.641, 4.424], [3.397, 9.764, 0.248]], "Sr": [[5.417, 6.159, 9.805], [5.357, 5.595, 3.092], [5.019, 1.985, 0.352], [9.262, 5.376, 2.698], [10.259, 2.135, 7.195], [6.378, 0.887, 5.512], [2.056, 9.236, 7.356], [10.373, 6.24, 9.132], [0.179, 0.4, 3.557]], "Ti": [[8.214, 8.17, 1.439], [4.696, 4.012, 6.329], [2.664, 4.652, 1.418]]}}, "structure_relaxed_by_dft": {"cubic_cell_side_angstrom": 10.433, "positions_angstrom": {"Al": [[5.4, 8.949, 8.067], [5.605, 9.763, 2.636], [1.581, 1.266, 9.882], [9.907, 9.27, 9.579], [1.169, 7.525, 4.668], [7.806, 0.561, 8.234], [8.06, 3.112, 10.279], [9.412, 9.021, 6.521], [7.302, 6.477, 6.903], [2.228, 4.012, 8.335]], "N": [[3.491, 5.065, 7.592], [1.68, 4.506, 10.061], [5.611, 1.327, 2.985], [7.691, 1.902, 1.161], [2.471, 2.157, 8.521], [7.351, 3.854, 3.143], [4.178, 9.092, 1.686], [3.672, 0.516, 6.455], [3.899, 2.896, 5.006], [3.412, 6.27, 1.597], [3.883, 3.443, 2.146], [7.904, 2.449, 8.509], [7.271, 6.03, 4.919], [8.364, 10.214, 9.733], [4.182, 10.156, 9.155], [5.084, 2.588, 7.863]], "O": [[0.668, 4.498, 7.192], [6.2, 8.564, 3.884], [1.832, 7.931, 3.062], [9.101, 4.013, 5.374], [0.241, 2.178, 0.122], [10.075, 8.375, 8.022], [0.828, 4.118, 2.013], [0.824, 10.319, 9.205], [2.349, 7.169, 5.908], [2.733, 0.758, 0.669], [6.431, 3.91, 9.979], [7.055, 6.83, 1.19], [8.627, 7.764, 3.211], [3.02, 1.037, 3.682], [9.008, 5.965, 7.115], [1.273, 1.558, 5.508], [9.326, 4.354, 0.204], [9.429, 10.055, 1.658], [6.487, 3.444, 5.629], [6.455, 4.929, 7.642], [4.124, 7.762, 7.549], [9.603, 7.809, 0.268], [8.195, 1.297, 3.847], [8.904, 0.235, 6.852], [7.974, 8.241, 5.858], [2.302, 8.463, 0.296], [0.297, 8.921, 5.326], [6.583, 7.565, 8.136], [0.168, 6.049, 4.866], [4.618, 5.815, 5.5], [6.35, 10.299, 7.59], [6.956, 9.728, 1.477]], "Si": [[3.621, 6.469, 6.634], [10.027, 5.173, 6.12], [7.534, 4.312, 4.77], [4.142, 2.247, 3.351], [3.889, 1.275, 7.962], [6.506, 3.42, 8.338], [7.274, 2.158, 2.839], [2.861, 1.47, 5.314], [8.204, 0.309, 0.87], [0.41, 3.73, 0.456], [2.893, 7.884, 1.792], [7.493, 7.669, 4.41], [3.4, 9.754, 0.252]], "Sr": [[5.374, 6.156, 9.7], [5.364, 5.657, 3.054], [5.022, 1.992, 0.371], [9.321, 5.417, 2.681], [10.265, 2.134, 7.234], [6.357, 0.933, 5.529], [2.061, 9.218, 7.379], [10.317, 6.221, 9.101], [0.117, 0.4, 3.61]], "Ti": [[8.187, 8.171, 1.391], [4.721, 4.005, 6.332], [2.622, 4.634, 1.462]]}}, "run_times": ["a learned potential's quench at 7 K/ps in LAMMPS, 4 melts to a run, 4 runs (400 to 403 atoms): 4,272 to 4,483 s each on 4 vCPUs (AMD EPYC).", "a learned potential's quench of 6 small cells in LAMMPS (80 atoms): 186 s on 4 vCPUs (Intel Xeon).", "r²SCAN relaxation, 6 runs (78 to 83 atoms): 29 to 74 s each on 16 vCPUs (AMD EPYC, Intel Xeon).", "r²SCAN single point, 6 runs (78 to 83 atoms): 7 to 9 s each on 16 vCPUs (AMD EPYC, Intel Xeon).", "HSE06 single point, 6 runs (78 to 83 atoms): 12 to 31 s each on 16 vCPUs (AMD EPYC, Intel Xeon)."]}